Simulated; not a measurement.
{"material": "Pnma CaZrO₃(100) on F-43m GaN(110)", "family": "junctions of semiconductors and insulators", "design": {"substrate": "GaN F-43m", "film": "CaZrO3", "fit": 1}, "method": "One abrupt interface between two stoichiometric slabs in vacuum, at 0 K, with the film strained to the substrate. Indices are on the axes of each space group's standard setting. Each crystal was relaxed beforehand in r²SCAN+rVV10 in VASP. The learned potential PET-MAD ranked its faces and endings, and with D3 chose the arrangement, and but for magnetic metals and some other magnets set the film's thinning and inner displacements and each slab's far face, which DFT holds as they are. r²SCAN+rVV10 in our DFT code (PAW, 480 eV, dipole correction) relaxed up to 6 Å on each side of the interface, and the same atoms of each slab alone, for up to three pairs of endings. The values are those of the pair with the highest work of separation less the cost of its two cuts, which is the potential's less what the bare slabs gain in DFT. Band edges are those of the unstrained bulk crystals in HSE06, plus any spin–orbit shift from r²SCAN in VASP, lined up by the atoms' potentials in each slab's middle, and followed to the interface along any field there.", "check_against_measurements": {"summary": "The valence offsets were compared with published measurements on 103 pairs, whatever face was measured, and the conduction offsets on 40, many of them derived from measured gaps. They were 0.91 and 0.93 eV off (root mean square). Half of the valence offsets were within 0.38 eV, but 19 missed by over 1 eV, and the worst by 3.9 eV. Sorted afterwards, those with a face that is said to be made neutral by a partly filled plane, or with a warning of a field, did no better than predicting no change, and those with a gap of over 6 eV were about 1.2 eV off. The work and the dipole are unchecked. About a fifth of the library was added after this comparison: most of its magnets, ordered alloys and semimetals, every crystal of over 24 atoms, and those with Pr, Nd or a noble gas.", "properties": {"valence offset": {"bar": "missed, with a mean error in a change of 0.92 eV, against a bar of 0.35 and 1.76 for predicting no change", "least_change_taken_as_resolved": "0.95 eV"}, "conduction offset": {"bar": "missed, with a mean error in a change of 0.70 eV, against a bar of 0.35 and 1.42 for predicting no change", "least_change_taken_as_resolved": "0.95 eV"}}}, "known_limit": "Our DFT code often warns that a k-mesh, which is shifted off Γ, lacks the crystal's symmetry. For 107 bulk crystals with that warning, the HSE06 gaps were within 0.1 eV of VASP's. Its effect on the slabs is untested.", "warnings": ["Nothing tests how far the two crystals would react in time, or whether this interface could be grown. Other faces, endings or oxygen contents can give very different values."], "caution": "Some of these results are doubtful; see the notes after them.", "substrate": {"formula": "GaN", "space_group": "F-43m", "lattice_lengths_A": [4.497, 4.497, 4.497], "face": "(110)", "cells_in_the_ending": 1, "outer_planes_before_relaxing": "GaN, GaN at 1.6 Å", "on_the_relaxed_bare_face": "each element's outermost atom lies at a depth of 0.0 Å for N and 0.2 Å for Ga", "hse06_gap_eV": 3.0, "r2scan_rvv10_gap_without_spin_orbit_coupling_eV": 2.14, "spin_orbit_coupling_included": true, "bare_ionisation_energy_eV": 6.66, "bare_electron_affinity_eV": 3.66}, "film": {"formula": "CaZrO3", "space_group": "Pnma", "lattice_lengths_A": [5.766, 7.999, 5.572], "face": "(100)", "cells_in_the_ending": 1, "outer_planes_before_relaxing": "O₂, CaO at 0.9 Å, Zr₂O at 1.2 Å, Ca at 1.5 Å", "on_the_relaxed_bare_face": "each element's outermost atom lies at a depth of 0.0 Å for O, 0.5 Å for Ca and 0.8 Å for Zr", "note": "The lattice lengths are the unstrained crystal's, and the bare levels the strained film's.", "hse06_gap_eV": 5.63, "r2scan_rvv10_gap_without_spin_orbit_coupling_eV": 4.57, "spin_orbit_coupling_included": true, "bare_ionisation_energy_eV": 7.48, "bare_electron_affinity_eV": 1.85}, "fit": "1 cell of CaZrO₃(100) on 3 of GaN(110), with [001] along [1-1-2], in 42.9 Å² and 142 atoms; the film is strained by −1.2% and −2.6% in the plane and +1.3% along its normal", "values": {"valence_offset_eV": -1.93, "conduction_offset_eV": 0.7, "work_of_separation_J_per_m2": 1.75, "shortest_distance_across_A": 1.92, "interface_dipole_eV": -1.11, "alignment": "straddling (type I), with the lower conduction edge in GaN and the higher valence edge in GaN"}, "standard_errors": {}, "definitions": {"valence_offset_eV": "The film's valence edge less the substrate's.", "conduction_offset_eV": "The film's conduction edge less the substrate's.", "work_of_separation_J_per_m2": "The energy to part the interface into two relaxed slabs, with the film still strained.", "shortest_distance_across_A": "The shortest distance between an atom of the substrate and one of the film.", "interface_dipole_eV": "How far joining raises the film's levels against the substrate's, from where a common vacuum level puts them."}, "search": ["the learned potential PET-MAD, with D3's dispersion, relaxed 32 placings, and has a work of separation of 1.74 J/m² for this one", "GaN ends, before relaxing and in one cell of its face, in GaN, GaN at 1.6 Å", "CaZrO₃ ends, before relaxing and in one cell of its face, in O₂, CaO at 0.9 Å, Zr₂O at 1.2 Å, Ca at 1.5 Å"], "other_endings": [], "bonding": "shortest distance across 1.92 Å (O–Ga, the film's atom first); contacts within 1.17 times their covalent radii and 0.7 Å of both atoms' shortest: O–Ga 7.0 per nm² at 1.92–2.06 Å, Zr–N 4.7 per nm² at 2.34–2.42 Å, Ca–N 2.3 per nm² at 2.34 Å", "structure": {"cell_A": [[3.18, 4.497, 0.0], [-6.359, 4.497, 0.0], [0.0, 0.0, 51.2]], "symbols": "Ga N Ga N Ga N Ga N Ga N Ga N Ga N Ga N Ga N Ga N Ga N Ga N Ga N Ga N Ga N Ga N Ga N Ga N Ga N Ga N Ga N Ga N Ga N Ga N Ga N Ga N Ga N Ga N Ga N Ga N Ga N Ga N Ga N Ga N Ga N Ga N O O Ca O Zr Zr O Ca O O O O Ca O Zr Zr O Ca O O O O Ca O Zr Zr O Ca O O O O Ca O Zr Zr O Ca O O O O Ca O Zr Zr O Ca O O O O Ca O Zr Zr O Ca O O O O Ca O Zr Zr O Ca O O", "substrate_atoms": 72, "positions_from_the_learned_potential_A": [[-1.59, 6.96, 6.74], [-3.18, 3.36, 6.51], [-3.18, 4.51, 8.07], [-1.59, 5.61, 8.11], [-1.59, 6.75, 9.72], [-3.18, 7.88, 9.7], [-3.18, 4.5, 11.29], [-1.59, 5.62, 11.29], [-1.59, 6.74, 12.88], [-3.18, 7.87, 12.88], [-0.0, 4.5, 14.47], [-1.59, 5.62, 14.47], [-1.59, 6.74, 16.06], [-3.18, 3.37, 16.06], [-3.18, 4.5, 17.65], [-1.59, 5.62, 17.65], [-1.58, 6.76, 19.23], [-3.19, 7.86, 19.21], [-3.15, 4.52, 20.83], [-1.57, 5.65, 20.82], [-1.53, 6.82, 22.39], [-3.21, 7.79, 22.33], [-3.14, 4.78, 23.91], [-1.51, 5.8, 23.98], [1.59, 2.47, 6.74], [-3.18, 7.86, 6.51], [0.0, 0.02, 8.07], [-4.77, 5.61, 8.11], [1.59, 2.26, 9.72], [0.0, 3.38, 9.7], [0.0, 0.0, 11.29], [-4.77, 5.62, 11.29], [1.59, 2.25, 12.88], [0.0, 3.37, 12.88], [-3.18, 4.5, 14.47], [-4.77, 5.62, 14.47], [1.59, 2.25, 16.06], [-3.18, 7.87, 16.06], [0.0, 0.0, 17.65], [-4.77, 5.62, 17.65], [-4.77, 6.74, 19.23], [-0.0, 3.36, 19.23], [3.16, 4.49, 20.78], [-4.78, 5.59, 20.79], [1.53, 2.21, 22.39], [-0.04, 3.34, 22.37], [3.15, 4.46, 23.8], [-4.86, 5.55, 23.89], [-1.59, 2.47, 6.74], [0.0, 3.36, 6.51], [0.0, 4.51, 8.07], [1.59, 5.61, 8.11], [-1.59, 2.26, 9.72], [-3.18, 3.38, 9.7], [-0.0, 4.5, 11.29], [-1.59, 1.12, 11.29], [-1.59, 2.25, 12.88], [-3.18, 3.37, 12.88], [3.18, 4.5, 14.47], [1.59, 5.62, 14.47], [-1.59, 2.25, 16.06], [-0.0, 3.37, 16.06], [-0.0, 4.5, 17.65], [-1.59, 1.12, 17.65], [-1.59, 2.24, 19.26], [-3.17, 3.38, 19.25], [-0.01, 4.49, 20.8], [1.57, 5.62, 20.86], [-1.61, 2.21, 22.52], [-3.12, 3.43, 22.47], [-0.09, 4.53, 23.85], [1.58, 5.49, 24.1], [-3.94, 3.95, 44.68], [-0.64, 1.61, 44.69], [-1.7, 3.61, 44.19], [-3.71, 7.52, 44.34], [1.49, 4.68, 43.92], [-1.76, 6.98, 43.91], [-0.33, 5.55, 44.43], [-4.96, 5.77, 43.69], [-2.39, 5.25, 42.65], [0.08, 3.51, 42.65], [-1.53, 7.81, 42.09], [2.2, 5.18, 42.1], [-0.31, 5.58, 41.25], [-4.67, 6.16, 41.28], [-0.23, 2.33, 40.99], [-3.4, 4.57, 40.99], [-2.2, 2.9, 40.74], [-3.38, 7.99, 40.62], [-2.09, 5.62, 39.77], [0.32, 3.92, 39.77], [-4.42, 3.93, 39.22], [-0.5, 1.16, 39.23], [-1.79, 3.49, 38.39], [-3.79, 7.41, 38.32], [1.34, 4.55, 38.05], [-1.84, 6.8, 38.06], [0.12, 6.18, 37.79], [-5.06, 5.61, 37.72], [-2.43, 5.17, 36.89], [0.01, 3.44, 36.89], [-4.76, 3.44, 36.31], [-0.84, 0.67, 36.31], [-0.29, 5.61, 35.47], [-4.65, 6.18, 35.4], [-0.25, 2.3, 35.14], [-3.43, 4.55, 35.14], [-2.2, 2.91, 34.87], [-3.38, 7.99, 34.8], [-2.09, 5.65, 33.97], [0.35, 3.93, 33.97], [-4.42, 3.93, 33.38], [-0.5, 1.16, 33.39], [-1.79, 3.49, 32.55], [-3.79, 7.41, 32.48], [1.34, 4.55, 32.22], [-1.84, 6.8, 32.22], [0.12, 6.18, 31.95], [-5.06, 5.61, 31.88], [-2.43, 5.17, 31.05], [0.01, 3.44, 31.05], [-4.78, 3.47, 30.52], [-0.82, 0.68, 30.48], [-0.31, 5.62, 29.56], [-4.64, 6.19, 29.59], [-0.22, 2.3, 29.34], [-3.49, 4.52, 29.27], [-2.16, 2.96, 29.09], [-3.37, 7.99, 29.03], [-2.21, 5.73, 28.12], [0.58, 3.83, 28.09], [-4.64, 3.81, 27.71], [-0.53, 1.19, 27.57], [-1.7, 3.42, 26.84], [-3.29, 8.04, 25.65], [1.35, 4.71, 26.28], [-1.85, 6.62, 26.25], [0.07, 6.23, 26.47], [-5.07, 5.74, 26.2], [-2.99, 4.9, 25.83], [0.04, 3.42, 25.43]], "relaxed_positions_A": [[-1.59, 6.96, 6.74], [-3.18, 3.36, 6.51], [-3.18, 4.51, 8.07], [-1.59, 5.61, 8.11], [-1.59, 6.75, 9.72], [-3.18, 7.88, 9.7], [-3.18, 4.5, 11.29], [-1.59, 5.62, 11.29], [-1.59, 6.74, 12.88], [-3.18, 7.87, 12.88], [0.0, 4.5, 14.47], [-1.59, 5.62, 14.47], [-1.59, 6.74, 16.06], [-3.18, 3.37, 16.06], [-3.18, 4.5, 17.65], [-1.59, 5.62, 17.65], [-1.58, 6.76, 19.23], [-3.19, 7.86, 19.22], [-3.15, 4.52, 20.83], [-1.57, 5.65, 20.82], [-1.53, 6.83, 22.39], [-3.21, 7.79, 22.33], [-3.14, 4.79, 23.92], [-1.51, 5.81, 23.99], [1.59, 2.47, 6.74], [-3.18, 7.86, 6.51], [0.0, 0.02, 8.07], [-4.77, 5.61, 8.11], [1.59, 2.26, 9.72], [0.0, 3.38, 9.7], [0.0, 0.0, 11.29], [-4.77, 5.62, 11.29], [1.59, 2.25, 12.88], [0.0, 3.37, 12.88], [-3.18, 4.5, 14.47], [-4.77, 5.62, 14.47], [1.59, 2.25, 16.06], [-3.18, 7.87, 16.06], [0.0, 0.0, 17.65], [-4.77, 5.62, 17.65], [-4.77, 6.74, 19.23], [-0.0, 3.36, 19.23], [3.16, 4.49, 20.79], [-4.78, 5.6, 20.79], [1.53, 2.21, 22.39], [-0.04, 3.34, 22.37], [3.15, 4.47, 23.8], [-4.86, 5.56, 23.9], [-1.59, 2.47, 6.74], [0.0, 3.36, 6.51], [0.0, 4.51, 8.07], [1.59, 5.61, 8.11], [-1.59, 2.26, 9.72], [-3.18, 3.38, 9.7], [0.0, 4.5, 11.29], [-1.59, 1.12, 11.29], [-1.59, 2.25, 12.88], [-3.18, 3.37, 12.88], [3.18, 4.5, 14.47], [1.59, 5.62, 14.47], [-1.59, 2.25, 16.06], [0.0, 3.37, 16.06], [0.0, 4.5, 17.65], [-1.59, 1.12, 17.65], [-1.59, 2.24, 19.26], [-3.17, 3.38, 19.25], [-0.01, 4.49, 20.8], [1.57, 5.62, 20.87], [-1.61, 2.21, 22.53], [-3.12, 3.44, 22.48], [-0.09, 4.53, 23.85], [1.58, 5.5, 24.1], [-3.94, 3.95, 44.69], [-0.64, 1.61, 44.7], [-1.7, 3.61, 44.2], [-3.71, 7.52, 44.35], [1.49, 4.67, 43.93], [-1.76, 6.98, 43.93], [-0.33, 5.55, 44.44], [-4.96, 5.77, 43.7], [-2.39, 5.25, 42.66], [0.08, 3.5, 42.66], [-1.53, 7.81, 42.1], [2.2, 5.18, 42.11], [-0.31, 5.58, 41.26], [-4.67, 6.16, 41.29], [-0.23, 2.33, 41.01], [-3.4, 4.57, 41.01], [-2.2, 2.9, 40.75], [-3.38, 7.99, 40.64], [-2.09, 5.62, 39.78], [0.32, 3.92, 39.78], [-4.42, 3.93, 39.24], [-0.5, 1.15, 39.24], [-1.79, 3.49, 38.4], [-3.79, 7.4, 38.33], [1.34, 4.55, 38.07], [-1.84, 6.79, 38.07], [0.12, 6.18, 37.81], [-5.06, 5.6, 37.73], [-2.43, 5.16, 36.9], [0.01, 3.44, 36.9], [-4.77, 3.44, 36.32], [-0.84, 0.67, 36.32], [-0.29, 5.6, 35.48], [-4.65, 6.18, 35.41], [-0.25, 2.3, 35.15], [-3.43, 4.55, 35.15], [-2.2, 2.91, 34.89], [-3.38, 7.98, 34.82], [-2.09, 5.65, 33.98], [0.35, 3.93, 33.98], [-4.42, 3.93, 33.4], [-0.5, 1.15, 33.4], [-1.79, 3.49, 32.56], [-3.79, 7.4, 32.49], [1.34, 4.55, 32.23], [-1.84, 6.79, 32.23], [0.12, 6.18, 31.97], [-5.06, 5.6, 31.9], [-2.43, 5.16, 31.06], [0.01, 3.44, 31.06], [-4.78, 3.47, 30.52], [-0.82, 0.67, 30.49], [-0.32, 5.62, 29.58], [-4.64, 6.19, 29.59], [-0.22, 2.3, 29.36], [-3.49, 4.52, 29.28], [-2.16, 2.95, 29.1], [-3.37, 7.99, 29.03], [-2.21, 5.72, 28.11], [0.57, 3.83, 28.09], [-4.64, 3.8, 27.71], [-0.54, 1.19, 27.58], [-1.7, 3.42, 26.85], [-3.28, 8.04, 25.65], [1.35, 4.7, 26.29], [-1.84, 6.62, 26.25], [0.08, 6.24, 26.46], [-5.06, 5.74, 26.22], [-2.99, 4.89, 25.83], [0.03, 3.43, 25.43]], "largest_force_eV_per_A": 0.075}, "notes_on_the_results": {"warnings": ["The joined cell has rearranged, moving an atom of O in CaZrO₃ by 1.3 Å, and another search could end elsewhere."]}, "run_times": ["structure search with the learned potential PET-MAD and D3 (142 atoms): 449 s on 16 vCPUs (Intel Xeon).", "r²SCAN+rVV10 potentials and edges of a bulk crystal in our DFT code, 2 runs (2 to 20 atoms): 6 s each on 16 vCPUs (AMD EPYC).", "HSE06 band edges of a bulk crystal in our DFT code (2 atoms): 4 s on 16 vCPUs (AMD EPYC).", "HSE06 band edges of a bulk crystal in our DFT code (20 atoms): 22 s on 60 vCPUs (AMD EPYC).", "r²SCAN+rVV10 relaxation of a slab in our DFT code, 3 runs (70 to 142 atoms): 41 to 199 s each on 16 vCPUs (AMD EPYC).", "r²SCAN+rVV10 single point of a slab in our DFT code, 3 runs (70 to 142 atoms): 49 to 208 s each on 16 vCPUs (AMD EPYC)."]}